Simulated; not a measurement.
{"formula": "Y2NbRh3", "space_group": "R-3m", "property": "plasma frequency and Fermi velocity", "method": {"name": "r²SCAN", "program": "The DFT code and BoltzTraP2 26.3.1", "known_error": "In our tests on 28 metals, its plasma frequencies missed the measured ones by 13% in the median and were mostly too high, most of all in the magnets Fe and FeSn, at 1.7 and 2.6 times the measured."}, "notes": ["BoltzTraP2 interpolated the bands from 231 irreducible k-points. The sums over the Fermi surface are at 300 K, without spin–orbit coupling. The plasma frequency is Drude's, unscreened. All electrons are taken to have one mean free path λ, which isn't calculated. Correlations that make electrons heavier are left out."], "structure": {"cell": {"a": 5.662, "c": 12.102}, "sites": [["Y", "6c", 0, 0, 0.3713], ["Nb", "3a", 0, 0, 0], ["Rh", "9d", 0.5, 0, 0.5]], "relaxed_in": "r²SCAN", "starting_structure": "a guess, made by putting other elements into another crystal's structure, and relaxing or resizing it with learned potentials"}, "values": {"plasma_frequency_eV": 4.89, "rms_fermi_velocity_1e5_m_per_s": 6.04, "resistivity_times_mean_free_path_1e-16_ohm_m2": 12.7, "lowest_plasma_frequency_eV": 4.75, "highest_plasma_frequency_eV": 5.17, "resistivity_times_mean_free_path_along_best_axis_1e-16_ohm_m2": 11.5, "resistivity_times_mean_free_path_along_worst_axis_1e-16_ohm_m2": 13.4}, "ground_state": {"method": "r²SCAN", "program": "dft", "energy_above_hull_meV_per_atom": 0, "magnetic_order": "none"}, "notes_on_the_results": {"notes": ["The plasma frequency is 4.75 eV in the ab plane and 5.17 along c, with a root mean square of 4.89. On their own k-mesh, these sums have 0.47 states per eV and atom at the Fermi level.", "The resistivity times λ is 13.4 × 10⁻¹⁶ Ω m² in the ab plane and 11.5 along c, with a harmonic mean of 12.7."]}, "run_times": {"this_property": ["r²SCAN single point with band energies, 2 runs (6 atoms, 500 k-points): 10 s (bands at 77 k-points) and 19 s (bands at 231 k-points) on 4 vCPUs (AMD EPYC).", "r²SCAN single point with band energies (6 atoms, 500 k-points, bands at 320 k-points): 10 s on 16 vCPUs (AMD EPYC).", "BoltzTraP2, band interpolation and Boltzmann transport, 2 runs (6 atoms): 6 s (5 bands, 77 irreducible k-points) and 6 s (6 bands, 231 irreducible k-points) on 4 vCPUs (Intel Xeon).", "Together these used 5.4 vCPU-minutes."]}}